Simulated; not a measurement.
{"series": "Grain boundaries in NiAl (CsCl type): symmetric tilt about [11-2]", "what_changes": "the tilt angle, which is 0° on (1-10)", "about": "These values are gathered from the members' own records, and the series may have further members that aren't given here. A pair of members is compared in the methods that have both. The methods disagree on it if two put it in opposite orders, each by more than any stated margin, and it's otherwise too close to tell if one is within that margin. Signs are counted likewise. A percentage is null where the mean size is within the margin. Agreement between methods doesn't show that they're right.", "quantities": [{"quantity": "the boundary's energy, in J/m²", "methods_and_checks": [{"for": ["23.1°, Σ75 (7-51)[11-2] symmetric tilt boundary", "44.4°, Σ21 (4-21)[11-2] symmetric tilt boundary", "52.2°, Σ31 (7-32)[11-2] symmetric tilt boundary", "72.6°, Σ77 (8-23)[11-2] symmetric tilt boundary", "78.5°, Σ15 (5-12)[11-2] symmetric tilt boundary", "85.1°, Σ59 (7-13)[11-2] symmetric tilt boundary", "101.5°, Σ5 (210)[001] symmetric tilt boundary", "117.0°, Σ33 (714)[11-2] symmetric tilt boundary", "122.9°, Σ35 (513)[11-2] symmetric tilt boundary", "135.6°, Σ7 (321)[-111] symmetric tilt boundary", "149.6°, Σ29 (423)[11-2] symmetric tilt boundary", "156.9°, Σ25 (534)[11-2] symmetric tilt boundary", "161.4°, Σ77 (645)[11-2] symmetric tilt boundary", "180.0°, Σ3 (111)[1-10] symmetric tilt boundary"], "about": "DFT at 0 K in the DFT code, on the lowest form that a search with potentials found, but for any that was set aside. r²SCAN relaxed it, and PBEsol and RPBE are single points, scaled to their own bulk volumes. The boundary has the crystal's own composition. The parted faces keep the boundary's repeat, with no larger reconstruction, and may keep part of the boundary. A larger repeat or a further search may find a weaker cut. Our energies of conducting compounds' boundaries have no lab check, as we found no usable measurement."}, {"for": ["63.0°, Σ11 (113)[1-10] symmetric tilt boundary"], "about": "DFT at 0 K in the DFT code, on the lowest form that a search with potentials found, but for any that was set aside. r²SCAN relaxed it, and PBEsol and RPBE are single points, scaled to their own bulk volumes. The boundary has the crystal's own composition. The parted faces keep the boundary's repeat, or a small multiple of it, with no larger reconstruction, and may keep part of the boundary. A larger repeat or a further search may find a weaker cut. Our energies of conducting compounds' boundaries have no lab check, as we found no usable measurement."}], "members": [{"member": "23.1°, Σ75 (7-51)[11-2] symmetric tilt boundary", "note": "On average its cut runs about 2 Å to one side of the boundary's plane, so one face may keep most or all of the boundary. The grains are distorted even in their middles (an atom's neighbours lie up to 0.17 Å from their places), so the two boundaries interact. ", "r²SCAN": 1.335, "PBEsol": 1.245, "RPBE": 1.094}, {"member": "44.4°, Σ21 (4-21)[11-2] symmetric tilt boundary", "r²SCAN": 1.264, "PBEsol": 1.162, "RPBE": 1.039}, {"member": "52.2°, Σ31 (7-32)[11-2] symmetric tilt boundary", "note": "Few or none of the search's random starts led straight to this form, so a lower one may well exist. ", "r²SCAN": 1.281, "PBEsol": 1.167, "RPBE": 1.055}, {"member": "63.0°, Σ11 (113)[1-10] symmetric tilt boundary", "r²SCAN": 1.142, "PBEsol": 1.076, "RPBE": 0.952}, {"member": "72.6°, Σ77 (8-23)[11-2] symmetric tilt boundary", "r²SCAN": 1.3, "PBEsol": 1.193, "RPBE": 1.076}, {"member": "78.5°, Σ15 (5-12)[11-2] symmetric tilt boundary", "r²SCAN": 1.268, "PBEsol": 1.171, "RPBE": 1.051}, {"member": "85.1°, Σ59 (7-13)[11-2] symmetric tilt boundary", "r²SCAN": 1.327, "PBEsol": 1.223, "RPBE": 1.097}, {"member": "101.5°, Σ5 (210)[001] symmetric tilt boundary", "r²SCAN": 1.189, "PBEsol": 1.079, "RPBE": 0.974}, {"member": "117.0°, Σ33 (714)[11-2] symmetric tilt boundary", "r²SCAN": 1.336, "PBEsol": 1.261, "RPBE": 1.097}, {"member": "122.9°, Σ35 (513)[11-2] symmetric tilt boundary", "r²SCAN": 1.326, "PBEsol": 1.228, "RPBE": 1.094}, {"member": "135.6°, Σ7 (321)[-111] symmetric tilt boundary", "r²SCAN": 1.102, "PBEsol": 1.028, "RPBE": 0.896}, {"member": "149.6°, Σ29 (423)[11-2] symmetric tilt boundary", "r²SCAN": 1.244, "PBEsol": 1.16, "RPBE": 1.02}, {"member": "156.9°, Σ25 (534)[11-2] symmetric tilt boundary", "note": "With all its atoms free, the cleaved cell's thin grains or its second boundary changed, and r²SCAN's work of separation was 3.40 J/m². So the half of it around that boundary was held, which can leave the work a few per cent high. ", "r²SCAN": 1.181, "PBEsol": 1.086, "RPBE": 0.972}, {"member": "161.4°, Σ77 (645)[11-2] symmetric tilt boundary", "note": "Few or none of the search's random starts led straight to this form, so a lower one may well exist. The grains are distorted even in their middles (an atom's neighbours lie up to 0.13 Å from their places), so the two boundaries interact. ", "r²SCAN": 1.126, "PBEsol": 1.034, "RPBE": 0.927}, {"member": "180.0°, Σ3 (111)[1-10] symmetric tilt boundary", "r²SCAN": 0.834, "PBEsol": 0.748, "RPBE": 0.688}], "agreement": {"margin": 0.02, "all methods": {"on_each_member's_sign": {"agree": 15, "disagree": 0}, "on_each_pair's_order": {"agree": 85, "disagree": 0, "too_close_to_tell": 20}}, "PBEsol against r²SCAN": {"on_each_member's_sign": {"agree": 15, "disagree": 0}, "on_each_pair's_order": {"agree": 87, "disagree": 0, "too_close_to_tell": 18}, "mean_difference": -0.0929, "mean_absolute_difference_as_percent_of_the_mean_size": 7.6, "mean_absolute_difference_in_changes_between_members_as_percent_of_their_mean_size": 11.9}, "RPBE against r²SCAN": {"on_each_member's_sign": {"agree": 15, "disagree": 0}, "on_each_pair's_order": {"agree": 89, "disagree": 0, "too_close_to_tell": 16}, "mean_difference": -0.215, "mean_absolute_difference_as_percent_of_the_mean_size": 17.7, "mean_absolute_difference_in_changes_between_members_as_percent_of_their_mean_size": 18.0}}}, {"quantity": "the work of separation, in J/m²", "methods_and_checks": [{"for": ["23.1°, Σ75 (7-51)[11-2] symmetric tilt boundary", "44.4°, Σ21 (4-21)[11-2] symmetric tilt boundary", "52.2°, Σ31 (7-32)[11-2] symmetric tilt boundary", "72.6°, Σ77 (8-23)[11-2] symmetric tilt boundary", "78.5°, Σ15 (5-12)[11-2] symmetric tilt boundary", "85.1°, Σ59 (7-13)[11-2] symmetric tilt boundary", "101.5°, Σ5 (210)[001] symmetric tilt boundary", "117.0°, Σ33 (714)[11-2] symmetric tilt boundary", "122.9°, Σ35 (513)[11-2] symmetric tilt boundary", "135.6°, Σ7 (321)[-111] symmetric tilt boundary", "149.6°, Σ29 (423)[11-2] symmetric tilt boundary", "156.9°, Σ25 (534)[11-2] symmetric tilt boundary", "161.4°, Σ77 (645)[11-2] symmetric tilt boundary", "180.0°, Σ3 (111)[1-10] symmetric tilt boundary"], "about": "DFT at 0 K in the DFT code, on the lowest form that a search with potentials found, but for any that was set aside. r²SCAN relaxed it, and PBEsol and RPBE are single points, scaled to their own bulk volumes. The boundary has the crystal's own composition. The parted faces keep the boundary's repeat, with no larger reconstruction, and may keep part of the boundary. A larger repeat or a further search may find a weaker cut. Our energies of conducting compounds' boundaries have no lab check, as we found no usable measurement."}, {"for": ["63.0°, Σ11 (113)[1-10] symmetric tilt boundary"], "about": "DFT at 0 K in the DFT code, on the lowest form that a search with potentials found, but for any that was set aside. r²SCAN relaxed it, and PBEsol and RPBE are single points, scaled to their own bulk volumes. The boundary has the crystal's own composition. The parted faces keep the boundary's repeat, or a small multiple of it, with no larger reconstruction, and may keep part of the boundary. A larger repeat or a further search may find a weaker cut. Our energies of conducting compounds' boundaries have no lab check, as we found no usable measurement."}], "members": [{"member": "23.1°, Σ75 (7-51)[11-2] symmetric tilt boundary", "note": "On average its cut runs about 2 Å to one side of the boundary's plane, so one face may keep most or all of the boundary. The grains are distorted even in their middles (an atom's neighbours lie up to 0.17 Å from their places), so the two boundaries interact. ", "r²SCAN": 2.93, "PBEsol": 3.1, "RPBE": 2.37}, {"member": "44.4°, Σ21 (4-21)[11-2] symmetric tilt boundary", "r²SCAN": 3.53, "PBEsol": 3.66, "RPBE": 2.88}, {"member": "52.2°, Σ31 (7-32)[11-2] symmetric tilt boundary", "note": "Few or none of the search's random starts led straight to this form, so a lower one may well exist. ", "r²SCAN": 3.48, "PBEsol": 3.66, "RPBE": 2.81}, {"member": "63.0°, Σ11 (113)[1-10] symmetric tilt boundary", "r²SCAN": 3.44, "PBEsol": 3.58, "RPBE": 2.79}, {"member": "72.6°, Σ77 (8-23)[11-2] symmetric tilt boundary", "r²SCAN": 3.57, "PBEsol": 3.73, "RPBE": 2.88}, {"member": "78.5°, Σ15 (5-12)[11-2] symmetric tilt boundary", "r²SCAN": 3.45, "PBEsol": 3.62, "RPBE": 2.76}, {"member": "85.1°, Σ59 (7-13)[11-2] symmetric tilt boundary", "r²SCAN": 3.33, "PBEsol": 3.5, "RPBE": 2.68}, {"member": "101.5°, Σ5 (210)[001] symmetric tilt boundary", "r²SCAN": 3.28, "PBEsol": 3.47, "RPBE": 2.67}, {"member": "117.0°, Σ33 (714)[11-2] symmetric tilt boundary", "r²SCAN": 3.04, "PBEsol": 3.18, "RPBE": 2.47}, {"member": "122.9°, Σ35 (513)[11-2] symmetric tilt boundary", "r²SCAN": 3.22, "PBEsol": 3.36, "RPBE": 2.62}, {"member": "135.6°, Σ7 (321)[-111] symmetric tilt boundary", "r²SCAN": 3.0, "PBEsol": 3.15, "RPBE": 2.44}, {"member": "149.6°, Σ29 (423)[11-2] symmetric tilt boundary", "r²SCAN": 3.08, "PBEsol": 3.23, "RPBE": 2.5}, {"member": "156.9°, Σ25 (534)[11-2] symmetric tilt boundary", "note": "With all its atoms free, the cleaved cell's thin grains or its second boundary changed, and r²SCAN's work of separation was 3.40 J/m². So the half of it around that boundary was held, which can leave the work a few per cent high. ", "r²SCAN": 3.42, "PBEsol": 3.59, "RPBE": 2.78}, {"member": "161.4°, Σ77 (645)[11-2] symmetric tilt boundary", "note": "Few or none of the search's random starts led straight to this form, so a lower one may well exist. The grains are distorted even in their middles (an atom's neighbours lie up to 0.13 Å from their places), so the two boundaries interact. ", "r²SCAN": 3.37, "PBEsol": 3.55, "RPBE": 2.74}, {"member": "180.0°, Σ3 (111)[1-10] symmetric tilt boundary", "r²SCAN": 3.69, "PBEsol": 3.84, "RPBE": 3.02}], "agreement": {"margin": 0.04, "all methods": {"on_each_member's_sign": {"agree": 15, "disagree": 0}, "on_each_pair's_order": {"agree": 89, "disagree": 0, "too_close_to_tell": 16}}, "PBEsol against r²SCAN": {"on_each_member's_sign": {"agree": 15, "disagree": 0}, "on_each_pair's_order": {"agree": 91, "disagree": 0, "too_close_to_tell": 14}, "mean_difference": 0.159, "mean_absolute_difference_as_percent_of_the_mean_size": 4.8, "mean_absolute_difference_in_changes_between_members_as_percent_of_their_mean_size": 7.9}, "RPBE against r²SCAN": {"on_each_member's_sign": {"agree": 15, "disagree": 0}, "on_each_pair's_order": {"agree": 92, "disagree": 0, "too_close_to_tell": 13}, "mean_difference": -0.628, "mean_absolute_difference_as_percent_of_the_mean_size": 18.9, "mean_absolute_difference_in_changes_between_members_as_percent_of_their_mean_size": 20.2}}}, {"quantity": "the excess volume, in Å³/Å²", "methods_and_checks": [{"for": ["23.1°, Σ75 (7-51)[11-2] symmetric tilt boundary", "44.4°, Σ21 (4-21)[11-2] symmetric tilt boundary", "52.2°, Σ31 (7-32)[11-2] symmetric tilt boundary", "72.6°, Σ77 (8-23)[11-2] symmetric tilt boundary", "78.5°, Σ15 (5-12)[11-2] symmetric tilt boundary", "85.1°, Σ59 (7-13)[11-2] symmetric tilt boundary", "101.5°, Σ5 (210)[001] symmetric tilt boundary", "117.0°, Σ33 (714)[11-2] symmetric tilt boundary", "122.9°, Σ35 (513)[11-2] symmetric tilt boundary", "135.6°, Σ7 (321)[-111] symmetric tilt boundary", "149.6°, Σ29 (423)[11-2] symmetric tilt boundary", "156.9°, Σ25 (534)[11-2] symmetric tilt boundary", "161.4°, Σ77 (645)[11-2] symmetric tilt boundary", "180.0°, Σ3 (111)[1-10] symmetric tilt boundary"], "about": "DFT at 0 K in the DFT code, on the lowest form that a search with potentials found, but for any that was set aside. r²SCAN relaxed it, and PBEsol and RPBE are single points, scaled to their own bulk volumes. The boundary has the crystal's own composition. The parted faces keep the boundary's repeat, with no larger reconstruction, and may keep part of the boundary. A larger repeat or a further search may find a weaker cut. Our energies of conducting compounds' boundaries have no lab check, as we found no usable measurement."}, {"for": ["63.0°, Σ11 (113)[1-10] symmetric tilt boundary"], "about": "DFT at 0 K in the DFT code, on the lowest form that a search with potentials found, but for any that was set aside. r²SCAN relaxed it, and PBEsol and RPBE are single points, scaled to their own bulk volumes. The boundary has the crystal's own composition. The parted faces keep the boundary's repeat, or a small multiple of it, with no larger reconstruction, and may keep part of the boundary. A larger repeat or a further search may find a weaker cut. Our energies of conducting compounds' boundaries have no lab check, as we found no usable measurement."}], "members": [{"member": "23.1°, Σ75 (7-51)[11-2] symmetric tilt boundary", "note": "On average its cut runs about 2 Å to one side of the boundary's plane, so one face may keep most or all of the boundary. The grains are distorted even in their middles (an atom's neighbours lie up to 0.17 Å from their places), so the two boundaries interact. ", "r²SCAN": 0.32}, {"member": "44.4°, Σ21 (4-21)[11-2] symmetric tilt boundary", "r²SCAN": 0.38}, {"member": "52.2°, Σ31 (7-32)[11-2] symmetric tilt boundary", "note": "Few or none of the search's random starts led straight to this form, so a lower one may well exist. ", "r²SCAN": 0.34}, {"member": "63.0°, Σ11 (113)[1-10] symmetric tilt boundary", "r²SCAN": 0.3}, {"member": "72.6°, Σ77 (8-23)[11-2] symmetric tilt boundary", "r²SCAN": 0.36}, {"member": "78.5°, Σ15 (5-12)[11-2] symmetric tilt boundary", "r²SCAN": 0.32}, {"member": "85.1°, Σ59 (7-13)[11-2] symmetric tilt boundary", "r²SCAN": 0.35}, {"member": "101.5°, Σ5 (210)[001] symmetric tilt boundary", "r²SCAN": 0.34}, {"member": "117.0°, Σ33 (714)[11-2] symmetric tilt boundary", "r²SCAN": 0.35}, {"member": "122.9°, Σ35 (513)[11-2] symmetric tilt boundary", "r²SCAN": 0.38}, {"member": "135.6°, Σ7 (321)[-111] symmetric tilt boundary", "r²SCAN": 0.23}, {"member": "149.6°, Σ29 (423)[11-2] symmetric tilt boundary", "r²SCAN": 0.31}, {"member": "156.9°, Σ25 (534)[11-2] symmetric tilt boundary", "note": "With all its atoms free, the cleaved cell's thin grains or its second boundary changed, and r²SCAN's work of separation was 3.40 J/m². So the half of it around that boundary was held, which can leave the work a few per cent high. ", "r²SCAN": 0.29}, {"member": "161.4°, Σ77 (645)[11-2] symmetric tilt boundary", "note": "Few or none of the search's random starts led straight to this form, so a lower one may well exist. The grains are distorted even in their middles (an atom's neighbours lie up to 0.13 Å from their places), so the two boundaries interact. ", "r²SCAN": 0.34}, {"member": "180.0°, Σ3 (111)[1-10] symmetric tilt boundary", "r²SCAN": 0.34}]}]}